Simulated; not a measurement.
{"material": "amorphous Si₄₅Mg₄₄Ta₆La₅ oxide", "family": "silicate, aluminate and oxynitride glasses", "design": {"Al": 0, "Mg": 44, "Sr": 0, "La": 5, "Y": 0, "Sc": 0, "Ta": 6, "Ti": 0, "nitrogen": 0}, "nominal_atomic_percent": {"Si": 17.54, "Mg": 17.15, "Ta": 2.34, "La": 1.95, "O": 61.01}, "method": "One small cell of this glass, which a learned potential quenched from the melt. r²SCAN in the DFT code relaxed the atoms without spin, in a cell whose volume the potential had set, and HSE06 was run on the result. A gap lies between a cell's highest filled and lowest empty levels at Γ, so tail and defect states count. The formation energy is from the elements' crystals and O₂ and N₂ molecules, with no correction. The quench is many orders of magnitude faster than any real melt's, and the glass has no hydrogen or pores, so a deposited film may be denser or lighter. This composition may crystallise or unmix when it is really melted.", "check_against_measurements": "None of these values has been checked against measurements.", "atoms_in_the_cell": {"La": 1, "Mg": 14, "O": 48, "Si": 15, "Ta": 1}, "shows_crystalline_order": false, "formation_energy_ev_per_atom": -2.955, "r2scan_gap_ev": 4.224, "hse06_gap_ev": 5.362, "relaxation": {"converged": true, "steps": 7, "energy_change_ev": -0.107, "largest_force_left_ev_per_angstrom": 0.06}, "structure_from_the_learned_potential": {"cubic_cell_side_angstrom": 10.063, "positions_angstrom": {"La": [[2.412, 5.324, 5.477]], "Mg": [[9.16, 0.88, 5.29], [8.725, 1.068, 1.532], [0.873, 6.259, 8.862], [2.495, 0.71, 5.873], [1.307, 3.577, 2.427], [9.16, 8.543, 9.595], [3.939, 7.004, 10.044], [9.291, 6.456, 1.677], [8.093, 8.399, 3.924], [7.449, 9.72, 6.758], [5.643, 2.429, 8.338], [4.363, 6.012, 2.348], [7.869, 6.475, 7.732], [1.72, 1.187, 0.393]], "O": [[5.326, 2.873, 0.289], [0.654, 1.539, 2.105], [0.534, 7.525, 0.614], [8.077, 7.99, 1.195], [4.097, 10.019, 5.055], [1.283, 8.974, 2.777], [9.026, 0.027, 3.245], [2.88, 7.162, 1.699], [6.658, 3.721, 7.387], [6.037, 0.562, 7.968], [4.641, 6.431, 4.245], [6.31, 8.411, 5.339], [5.513, 7.196, 1.205], [1.316, 7.305, 5.672], [3.114, 4.031, 3.504], [7.362, 4.502, 0.713], [8.984, 1.097, 7.244], [9.957, 4.532, 1.2], [9.075, 6.24, 6.064], [3.955, 5.104, 0.437], [7.303, 2.182, 1.985], [5.552, 4.196, 2.57], [4.617, 8.469, 8.727], [5.162, 3.838, 5.189], [8.984, 5.572, 9.096], [2.504, 9.558, 7.356], [2.388, 9.493, 0.48], [9.036, 8.863, 5.67], [7.11, 0.876, 5.179], [7.802, 4.317, 4.961], [4.88, 1.869, 3.42], [1.124, 2.037, 8.604], [0.966, 0.836, 4.662], [7.263, 8.37, 8.338], [6.235, 9.641, 0.367], [6.283, 6.02, 6.322], [1.542, 4.611, 7.793], [9.493, 0.44, 9.813], [4.025, 7.381, 6.485], [8.645, 6.512, 3.527], [0.367, 4.649, 4.242], [3.587, 3.067, 8.631], [6.392, 9.137, 2.864], [8.828, 2.858, 9.349], [2.468, 2.662, 6.308], [2.597, 7.088, 8.588], [2.623, 2.846, 0.974], [9.85, 7.725, 7.916]], "Si": [[3.28, 8.24, 7.704], [3.788, 3.562, 0.162], [5.308, 7.135, 5.51], [9.029, 5.369, 4.629], [9.569, 1.583, 8.638], [1.811, 8.294, 1.358], [2.13, 3.119, 7.792], [8.839, 4.311, 0.028], [9.97, 7.677, 6.308], [5.998, 9.302, 8.866], [0.588, 0.302, 3.199], [6.531, 8.393, 1.398], [6.446, 3.375, 1.429], [6.501, 4.387, 5.964], [4.608, 3.433, 3.703]], "Ta": [[5.644, 0.283, 4.204]]}}, "structure_relaxed_by_dft": {"cubic_cell_side_angstrom": 10.063, "positions_angstrom": {"La": [[2.395, 5.357, 5.488]], "Mg": [[9.18, 0.882, 5.304], [8.724, 1.058, 1.539], [0.872, 6.259, 8.868], [2.522, 0.698, 5.874], [1.312, 3.557, 2.413], [9.186, 8.543, 9.6], [3.919, 7.016, 10.04], [9.293, 6.48, 1.695], [8.073, 8.408, 3.951], [7.441, 9.72, 6.773], [5.619, 2.413, 8.298], [4.409, 6.032, 2.329], [7.862, 6.479, 7.74], [1.786, 1.16, 0.417]], "O": [[5.344, 2.867, 0.262], [0.665, 1.509, 2.104], [0.548, 7.488, 0.594], [8.096, 8.032, 1.207], [4.183, 10.037, 5.131], [1.235, 8.941, 2.757], [9.013, 0.051, 3.272], [2.877, 7.127, 1.721], [6.632, 3.692, 7.335], [6.035, 0.552, 7.973], [4.661, 6.464, 4.218], [6.335, 8.43, 5.318], [5.542, 7.189, 1.169], [1.291, 7.332, 5.65], [3.088, 4.034, 3.505], [7.368, 4.507, 0.737], [9.005, 1.111, 7.26], [9.96, 4.534, 1.212], [9.06, 6.241, 6.077], [3.965, 5.109, 0.396], [7.288, 2.167, 1.98], [5.522, 4.178, 2.541], [4.617, 8.456, 8.731], [5.136, 3.853, 5.164], [8.972, 5.578, 9.111], [2.533, 9.566, 7.354], [2.406, 9.449, 0.477], [9.026, 8.869, 5.689], [7.092, 0.897, 5.207], [7.774, 4.34, 4.93], [4.833, 1.868, 3.425], [1.137, 2.026, 8.65], [0.989, 0.795, 4.666], [7.262, 8.371, 8.335], [6.231, 9.643, 0.365], [6.268, 6.026, 6.313], [1.527, 4.604, 7.797], [9.477, 0.435, 9.825], [4.034, 7.412, 6.46], [8.636, 6.533, 3.536], [0.347, 4.657, 4.254], [3.59, 3.07, 8.618], [6.376, 9.114, 2.868], [8.841, 2.865, 9.373], [2.448, 2.635, 6.326], [2.597, 7.074, 8.56], [2.657, 2.846, 0.979], [9.856, 7.73, 7.921]], "Si": [[3.29, 8.24, 7.696], [3.809, 3.568, 0.142], [5.317, 7.167, 5.488], [9.012, 5.389, 4.632], [9.578, 1.584, 8.664], [1.815, 8.263, 1.361], [2.113, 3.109, 7.802], [8.843, 4.318, 0.043], [9.957, 7.68, 6.314], [5.991, 9.29, 8.87], [0.581, 0.276, 3.205], [6.532, 8.399, 1.392], [6.444, 3.365, 1.424], [6.477, 4.399, 5.936], [4.579, 3.44, 3.684]], "Ta": [[5.659, 0.31, 4.198]]}}, "run_times": ["a learned potential's quench at 7 K/ps in LAMMPS, 4 melts to a run, 4 runs (400 to 403 atoms): 3,903 to 4,149 s each on 4 vCPUs (AMD EPYC).", "a learned potential's quench of 6 small cells in LAMMPS (82 atoms): 211 s on 4 vCPUs (AMD EPYC).", "r²SCAN relaxation, 6 runs (79 to 82 atoms): 34 to 88 s each on 16 vCPUs (Intel Xeon).", "r²SCAN single point, 6 runs (79 to 82 atoms): 7 to 18 s each on 16 vCPUs (Intel Xeon).", "HSE06 single point, 6 runs (79 to 82 atoms): 14 to 26 s each on 16 vCPUs (AMD EPYC, Intel Xeon)."]}